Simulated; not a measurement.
{"property": "how strain changes a point defect's energies", "host": "quartz-type GeO2", "formula": "GeO2", "defect": "a vacancy of Ge paired with a vacancy of O", "symbol": "v_Ge–v_O", "method": "Plane-wave PAW DFT, in a supercell of 126 sites with one k-point away from Γ, Gaussian smearing of 0.01 eV and no symmetry, at 0 K and without vibrations, dispersion or spin–orbit coupling. Each charge starts from its own lowest site, structure and spin, which a search of many sites, rebonded shapes and random moves had found in r²SCAN and HSE06, without strain and with an older build. HSE06 relaxed the atoms to 0.005 eV/Å without strain, and to 0.01 at each strain of the series. DD-r²SCAN, r²SCAN and HSEsol each moved the atoms again, without strain. Each method has its own lattice and elastic constants, and its cutoff's middle is 510 eV in HSE06, 570 eV in DD-r²SCAN, 570 eV in r²SCAN and 570 eV in HSEsol. DD-r²SCAN is a dielectric-dependent global hybrid on r²SCAN, whose 33.9% of exact exchange is the inverse of r²SCAN's optical permittivity. Each relaxed cell was searched for lower electronic states, with an open shell's net spin held. A strained one starts from the unstrained structure and magnetic order, so another form may come lower under strain. Dipoles come from the stress less the perfect supercell's, averaged over the defect's own symmetry. Charged formation energies have Kumagai and Oba's correction, with r²SCAN's static permittivity and its slope in the strain. Their dipoles take the band edge's own slope, in place of the program's estimated offset.", "known_error": "Against measurements, and as a share of their mean size, HSE06 missed the volumes of 12 dopants in Si, Ge, GaAs and diamond by 20% on average, the pressure shifts of 16 levels in Si, Ge, GaAs and InP by 19%, and the traceless dipoles of 6 defects in Si and diamond by 26%, with every clear sign right. Most of those levels' shifts are largely the band's own. No other host was checked, and so no oxide or nitride.", "definitions": "Strain and stress are positive in tension. The conventional cell's a lies along x and its b in the plane of x and y, and tensors are listed as xx, yy, zz, yz, xz and xy. The elastic dipole is minus the formation energy's slope in the strain, with the atoms' chemical potentials fixed. The relaxation volume is that energy's slope in the pressure, where 1 Å³ is 6.24 meV/GPa. It's the crystal's change of volume at a fixed number of sites. An atom's listed neighbours are only its nearest, and may leave out bonds that are over about a tenth longer. So these volumes and the series leave out the new site that a vacancy's atom may take elsewhere, which its formation volume and enthalpy would include. A charged defect's values depend on where its electrons go, and have the Fermi level tied to the valence band's top unless they name the conduction band. Where a strain splits either edge, dipoles and slopes take its mean, while the series takes the highest valence state and the lowest conduction one. Under biaxial strain the crystal is a film on the named plane with a free face, and under uniaxial stress a bar along the named direction with free sides, both by linear elasticity. Slopes are for the printed orientation under each equivalent plane or direction. The series takes at each sign the one that lowers the energy most, as if the defect could turn. The values hold only for the printed form and its copies under the host's symmetry. Any form on an unlike site or along an unlike bond wasn't strained, though it can lie close in energy and have slopes of the other sign.", "notes": ["By the search it can also take the charge -4, -2 and 0, at which it wasn't strained.", "All the methods share a supercell and k-point that needn't have the host's symmetry. Where an unpaired electron has nearly equal orbitals to choose from, that can pick one or turn the dipole.", "r²SCAN has no value for the charge +1, since an atom moved 0.40 Å from HSE06's structure."], "host_crystal": {"space_group": "P3_121", "a_b_c_Å": {"HSE06": [5.066, 5.066, 5.698], "DD-r²SCAN": [4.996, 4.996, 5.633], "r²SCAN": [4.987, 4.987, 5.675], "HSEsol": [4.993, 4.993, 5.645]}, "volume_per_atom_Å3": {"HSE06": 14.07, "DD-r²SCAN": 13.53, "r²SCAN": 13.58, "HSEsol": 13.54}, "bulk_modulus_GPa": {"HSE06": 37, "DD-r²SCAN": 39, "r²SCAN": 40, "HSEsol": 36}, "elastic_constants_in_HSE06_GPa": {"C11": 62, "C12": 19, "C13": 22, "C14": -3, "C24": 3, "C33": 99, "C44": 37, "C56": -3, "C66": 22}, "band_gap_eV": {"HSE06": 5.51, "DD-r²SCAN": 7.84, "r²SCAN": 4.22, "HSEsol": 5.58}, "gap_under_pressure_meV_per_GPa": {"HSE06": 56.0, "DD-r²SCAN": 51.3, "r²SCAN": 41.7, "HSEsol": 44.3}, "dipole_to_add_per_unit_charge_for_the_conduction_band_in_HSE06_eV": [2.2, 2.2, 1.5, 0.0, 0.0, 0.0]}, "states": [{"charge": 1, "net_spin_μB": 1, "structure_in_HSE06": {"point_group_within_0.04_Å": "1", "in_words": "One O lies between the sites, with 2 Ge at 1.73 to 1.74 Å. One Ge lies between the sites, with 3 O at 1.70 to 1.72 Å and 1 O at 1.93 Å. One O lies between the sites, with 1 O at 1.44 Å and 1 Ge at 1.81 Å. A site of O, which in the perfect crystal has 2 neighbours at a mean 1.74 Å, is empty, with 1 Ge at 1.59 Å and 1 Ge at 2.29 Å from its middle. A site of Ge, which in the perfect crystal has 4 neighbours at a mean 1.74 Å, is empty, with 3 O at 1.78 to 1.96 Å from its middle. In all, the count of empty sites is 5, and that of guests and atoms off their own sites 3. The host's other largest moves are Ge by 0.56 Å, O by 0.55 Å, O by 0.47 Å and O by 0.45 Å. The largest moments, in μB, are 0.91 on O.", "nearest_atoms_Å": ["O -2.42 1.78 1.07", "O -0.46 -0.51 1.50", "Ge 3.13 -1.62 -2.63", "O -0.87 -1.89 1.61", "Ge -2.62 3.27 0.19", "Ge -1.68 0.65 2.16", "O 4.05 -1.67 -1.20", "O 2.38 -0.17 -3.16", "O 1.93 -2.84 -2.59", "O -1.11 -1.46 -1.31", "O 4.49 -1.92 -3.96", "O -3.24 4.66 1.00"]}, "Bader_charges_and_volumes_in_HSE06": "O -1.32 e and 18.9 Å³; Ge +2.57 e and 7.9 Å³; O -0.62 e and 15.1 Å³; the perfect host's Ge +2.60 e and 7.5 Å³; the perfect host's O -1.30 e and 17.3 Å³", "elastic_dipole_eV": {"HSE06": [-2.8, -8.3, 0.5, -1.4, -0.1, 9.1], "DD-r²SCAN": [-3.7, -8.1, 0.6, -1.6, -0.1, 9.1], "HSEsol": [-3.5, -7.6, 0.5, -1.6, 0.2, 8.2]}, "relaxation_volume_Å3": {"HSE06": -19.1, "DD-r²SCAN": -19.5, "HSEsol": -19.5}, "relaxation_volume_with_the_Fermi_level_at_the_conduction_band_Å3": {"HSE06": -10.1, "DD-r²SCAN": -11.3, "HSEsol": -12.4}, "slopes_of_the_formation_energy": {"meV_per_%_of_biaxial_strain": {"(0 0 1)": {"HSE06": 114, "DD-r²SCAN": 120, "HSEsol": 113}}, "meV_per_%_of_strain_under_uniaxial_stress": {"[1 0 0]": {"HSE06": 10, "DD-r²SCAN": 17, "HSEsol": 13}, "[1 1 0]": {"HSE06": -39, "DD-r²SCAN": -44, "HSEsol": -41}, "[0 1 0]": {"HSE06": 157, "DD-r²SCAN": 157, "HSEsol": 145}}}}], "agreement_of_the_methods": "Each of the defect's volumes and slopes has 3 methods. Of the 6 that aren't close to zero, they agree on every sign, and their range is a median 10% of the largest size.", "series_in_HSE06": {"hydrostatic_pressure": {"volume_change_%": [-1.5, 0.0, 1.5], "pressure_GPa": [0.57, 0.0, -0.55], "band_gap_eV": [5.543, 5.513, 5.48], "charge_+1": {"change_in_formation_energy_meV": [-64, 0, 59], "the_same_at_the_conduction_band_meV": [-34, 0, 26], "mean_distance_from_an_empty_site_of_O_to_its_neighbours_less_any_that_has_left_its_site_Å": [1.941, 1.937, 1.932], "mean_distance_from_an_empty_site_of_Ge_to_its_neighbours_less_any_that_has_left_its_site_Å": [1.853, 1.865, 1.877]}}, "biaxial_strain_on_(0 0 1)": {"strain_%": [-2.0, -1.0, 0.0, 1.0, 2.0], "stress_GPa": [-1.51, -0.73, 0.0, 0.7, 1.36], "volume_change_per_unit_strain": 1.55, "band_gap_eV": [5.557, 5.546, 5.513, 5.474, 5.432], "rise_of_the_valence_top_beyond_its_mean_slope_meV": [26, 3, 0, 0, 0], "charge_+1": {"change_in_formation_energy_meV": [-214, -112, 0, 106, 206], "the_same_at_the_conduction_band_meV": [-170, -79, 0, 66, 125], "mean_distance_from_an_empty_site_of_O_to_its_neighbours_less_any_that_has_left_its_site_Å": [1.942, 1.94, 1.937, 1.933, 1.925], "mean_distance_from_an_empty_site_of_Ge_to_its_neighbours_less_any_that_has_left_its_site_Å": [1.849, 1.857, 1.865, 1.874, 1.885]}}, "uniaxial_stress_along_[1 0 0]_unless_another_is_named": {"strain_%": [-1.0, 0.0, 1.0], "stress_GPa": [-0.52, 0.0, 0.54], "volume_change_per_unit_strain": 0.58, "band_gap_eV": [5.525, 5.513, 5.498], "charge_+1": {"direction": ["[0 1 0]", null, "[1 1 0]"], "change_in_formation_energy_meV": [-151, 0, -42], "the_same_at_the_conduction_band_meV": [-139, 0, -57], "mean_distance_from_an_empty_site_of_O_to_its_neighbours_less_any_that_has_left_its_site_Å": [1.94, 1.937, 1.935], "mean_distance_from_an_empty_site_of_Ge_to_its_neighbours_less_any_that_has_left_its_site_Å": [1.86, 1.865, 1.858]}}}, "run_times": ["HSE06 relaxation and search for lower states of the perfect supercell, in the DFT code (126 atoms): 28 s on one H200.", "HSE06 relaxation and search for lower states, in the DFT code (124 atoms): 49 s on one H200.", "HSE06 relaxations and searches for lower states under strain of the perfect supercell, in the DFT code, 4 runs (126 atoms): 42 to 70 s each on one H200.", "HSE06 relaxations and searches for lower states under strain, in the DFT code (124 atoms): 278 s on one H200.", "DD-r²SCAN relaxation and search for lower states of the perfect supercell, in the DFT code (126 atoms): 34 s on one H200.", "DD-r²SCAN relaxation and search for lower states, in the DFT code (124 atoms): 66 s on one H200.", "r²SCAN relaxation and search for lower states of the perfect supercell, in the DFT code (126 atoms): 163 s on 8 vCPUs (AMD EPYC).", "r²SCAN relaxation and search for lower states, in the DFT code (124 atoms): 405 s on 8 vCPUs (AMD EPYC).", "HSEsol relaxation and search for lower states of the perfect supercell, in the DFT code (126 atoms): 31 s on one H200.", "HSEsol relaxation and search for lower states, in the DFT code (124 atoms): 59 s on one H200."]}